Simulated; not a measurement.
{"material": "I4/mmm BaO₂(001) on R-3m Bi₂Te₃(0001)", "family": "junctions of semiconductors and insulators", "design": {"substrate": "Bi2Te3", "film": "BaO2", "fit": 1}, "method": "One abrupt interface between two stoichiometric slabs in vacuum, at 0 K, with the film strained to the substrate. Indices are on the axes of each space group's standard setting. Each crystal was relaxed beforehand in r²SCAN+rVV10 in VASP. The learned potential PET-MAD ranked its faces and endings, and with D3 chose the arrangement, and but for magnetic metals and some other magnets set the film's thinning and inner displacements and each slab's far face, which DFT holds as they are. r²SCAN+rVV10 in our DFT code (PAW, 480 eV, dipole correction) relaxed up to 6 Å on each side of the interface, and the same atoms of each slab alone, for up to three pairs of endings. The values are those of the pair with the highest work of separation less the cost of its two cuts, which is the potential's less what the bare slabs gain in DFT. Band edges are those of the unstrained bulk crystals in HSE06, plus any spin–orbit shift, lined up by the atoms' potentials in each slab's middle, and followed to the interface along any field there. The spin–orbit shifts of Bi₂Te₃ are HSE06's own, on that build. They're how far the whole zone's edges move, against the mean potential, when the coupling is turned on. The spin–orbit shifts of BaO₂ are from r²SCAN in VASP.", "check_against_measurements": {"summary": "The valence offsets were compared with published measurements on 103 pairs, whatever face was measured, and the conduction offsets on 40, many of them derived from measured gaps. They were 0.91 and 0.93 eV off (root mean square). Half of the valence offsets were within 0.38 eV, but 19 missed by over 1 eV, and the worst by 3.9 eV. Sorted afterwards, those with a face that is said to be made neutral by a partly filled plane, or with a warning of a field, did no better than predicting no change, and those with a gap of over 6 eV were about 1.2 eV off. The work and the dipole are unchecked. About a fifth of the library was added after this comparison: most of its magnets, ordered alloys and semimetals, every crystal of over 24 atoms, and those with Pr, Nd or a noble gas.", "properties": {"valence offset": {"bar": "missed, with a mean error in a change of 0.92 eV, against a bar of 0.35 and 1.76 for predicting no change", "least_change_taken_as_resolved": "0.95 eV"}, "conduction offset": {"bar": "missed, with a mean error in a change of 0.70 eV, against a bar of 0.35 and 1.42 for predicting no change", "least_change_taken_as_resolved": "0.95 eV"}}}, "known_limit": "Our DFT code often warns that a k-mesh, which is shifted off Γ, lacks the crystal's symmetry. For 107 bulk crystals with that warning, the HSE06 gaps were within 0.1 eV of VASP's. Its effect on the slabs is untested.", "warnings": ["Nothing tests how far the two crystals would react in time, or whether this interface could be grown. Other faces, endings or oxygen contents can give very different values."], "caution": "Some of these results are doubtful; see the notes after them.", "substrate": {"formula": "Bi2Te3", "space_group": "R-3m", "lattice_lengths_A": [4.393, 4.393, 31.582], "face": "(0001)", "cells_in_the_ending": 1, "outer_planes_before_relaxing": "Te, Bi at 1.7 Å", "on_the_relaxed_bare_face": "each element's outermost atom lies at a depth of 0.0 Å for Te and 1.7 Å for Bi", "hse06_gap_eV": 0.08, "r2scan_rvv10_gap_without_spin_orbit_coupling_eV": 0.72, "spin_orbit_coupling_included": true, "bare_ionisation_energy_eV": 5.29, "bare_electron_affinity_eV": 5.21}, "film": {"formula": "BaO2", "space_group": "I4/mmm", "lattice_lengths_A": [3.79, 3.79, 6.813], "face": "(001)", "cells_in_the_ending": 1, "outer_planes_before_relaxing": "O, Ba at 0.7 Å, O at 1.5 Å", "on_the_relaxed_bare_face": "each element's outermost atom lies at a depth of 0.0 Å for O and 0.8 Å for Ba", "note": "The lattice lengths are the unstrained crystal's, and the bare levels the strained film's.", "hse06_gap_eV": 3.86, "r2scan_rvv10_gap_without_spin_orbit_coupling_eV": 2.68, "spin_orbit_coupling_included": true, "bare_ionisation_energy_eV": 5.5, "bare_electron_affinity_eV": 1.64}, "fit": "6 cells of BaO₂(001) on 5 of Bi₂Te₃(0001), with [010] along [10-10], in 83.6 Å² and 183 atoms; the film is strained by +0.4% and −3.4% in the plane and +0.9% along its normal", "values": {"valence_offset_eV": -0.4, "conduction_offset_eV": 3.37, "work_of_separation_J_per_m2": 0.33, "shortest_distance_across_A": 3.4, "interface_dipole_eV": -0.19, "alignment": "straddling (type I), with the lower conduction edge in Bi₂Te₃ and the higher valence edge in Bi₂Te₃"}, "standard_errors": {}, "definitions": {"valence_offset_eV": "The film's valence edge less the substrate's.", "conduction_offset_eV": "The film's conduction edge less the substrate's.", "work_of_separation_J_per_m2": "The energy to part the interface into two relaxed slabs, with the film still strained.", "shortest_distance_across_A": "The shortest distance between an atom of the substrate and one of the film.", "interface_dipole_eV": "How far joining raises the film's levels against the substrate's, from where a common vacuum level puts them."}, "search": ["the learned potential PET-MAD, with D3's dispersion, relaxed 32 placings, and has a work of separation of 0.35 J/m² for this one", "Bi₂Te₃ ends, before relaxing and in one cell of its face, in Te, Bi at 1.7 Å", "BaO₂ ends, before relaxing and in one cell of its face, in O, Ba at 0.7 Å, O at 1.5 Å"], "other_endings": [], "bonding": "shortest distance across 3.40 Å (O–Te, the film's atom first); contacts within 1.17 times their covalent radii and 0.7 Å of both atoms' shortest: Ba–Te 6.0 per nm² at 3.66–3.89 Å", "structure": {"cell_A": [[0.0, 7.609, 0.0], [-10.983, -3.805, 0.0], [0.0, 0.0, 64.0]], "symbols": "Te Bi Te Bi Te Te Bi Te Bi Te Te Bi Te Bi Te Te Bi Te Bi Te Te Bi Te Bi Te Te Bi Te Bi Te Te Bi Te Bi Te Te Bi Te Bi Te Te Bi Te Bi Te Te Bi Te Bi Te Te Bi Te Bi Te Te Bi Te Bi Te Te Bi Te Bi Te Te Bi Te Bi Te Te Bi Te Bi Te O Ba O O Ba O O Ba O O Ba O O Ba O O Ba O O Ba O O Ba O O Ba O O Ba O O Ba O O Ba O O Ba O O Ba O O Ba O O Ba O O Ba O O Ba O O Ba O O Ba O O Ba O O Ba O O Ba O O Ba O O Ba O O Ba O O Ba O O Ba O O Ba O O Ba O O Ba O O Ba O O Ba O O Ba O O Ba O O Ba O", "substrate_atoms": 75, "positions_from_the_learned_potential_A": [[-8.78, 0.0, 6.96], [-6.58, 1.27, 8.67], [-8.78, 2.54, 10.73], [-8.79, 0.0, 12.77], [-6.59, 1.27, 14.49], [-8.79, 2.54, 17.5], [-6.59, 3.8, 19.22], [-6.59, 1.27, 21.26], [-8.79, 2.54, 23.29], [-6.59, 3.8, 25.01], [-6.59, 1.27, 28.03], [-8.79, 2.54, 29.74], [-8.8, 0.0, 31.8], [-6.6, 1.24, 33.83], [-8.78, 2.53, 35.52], [-4.39, 0.0, 6.96], [-2.19, 1.27, 8.67], [-4.39, 2.54, 10.73], [-4.39, 0.0, 12.77], [-2.2, 1.27, 14.49], [-4.39, 2.54, 17.5], [-2.2, 3.8, 19.22], [-2.2, 1.27, 21.26], [-4.39, 2.54, 23.29], [-2.2, 3.8, 25.01], [-2.2, 1.27, 28.03], [-4.39, 2.54, 29.74], [-4.4, -0.0, 31.79], [-2.19, 1.24, 33.83], [-4.39, 2.53, 35.5], [-6.58, 3.81, 6.96], [-4.39, 5.08, 8.67], [-6.59, -1.26, 10.73], [-6.59, 3.8, 12.77], [-4.39, 5.07, 14.49], [-6.59, -1.27, 17.5], [-4.39, -0.0, 19.22], [-4.39, 5.07, 21.26], [-6.59, -1.27, 23.29], [-4.39, -0.0, 25.01], [-4.39, 5.07, 28.03], [-6.59, -1.27, 29.74], [-6.59, 3.81, 31.81], [-4.4, 5.06, 33.83], [-6.6, -1.27, 35.55], [-10.98, -3.8, 6.96], [-8.78, -2.53, 8.67], [-10.98, -1.26, 10.73], [-10.98, -3.8, 12.77], [-8.79, -2.54, 14.49], [-10.98, -1.27, 17.5], [-8.79, -0.0, 19.22], [-8.79, -2.54, 21.26], [-10.98, -1.27, 23.29], [-8.79, -0.0, 25.01], [-8.79, -2.54, 28.03], [-0.0, 2.54, 29.74], [-10.98, 3.8, 31.8], [-8.78, -2.56, 33.83], [-0.02, 2.53, 35.52], [-2.19, 3.81, 6.96], [-10.98, 1.27, 8.67], [-2.19, 6.34, 10.73], [-2.2, 3.8, 12.77], [-0.0, 5.07, 14.49], [-2.2, 6.34, 17.5], [-0.0, 7.61, 19.22], [-0.0, 5.07, 21.26], [-2.2, 6.34, 23.29], [-0.0, 7.61, 25.01], [-10.98, 1.27, 28.03], [-2.2, 6.34, 29.74], [-2.21, 3.81, 31.81], [-0.02, 5.05, 33.83], [-2.2, 6.34, 35.54], [-4.34, 2.55, 57.04], [-2.51, 0.65, 56.28], [-0.68, 6.36, 55.55], [-2.51, 0.66, 53.62], [-0.68, 6.36, 52.88], [-2.5, 0.66, 52.14], [-4.33, 2.56, 50.2], [-2.5, 0.66, 49.45], [-0.67, 6.37, 48.7], [-2.5, 0.66, 46.76], [-0.67, 6.37, 46.01], [-2.5, 0.66, 45.26], [-4.33, 2.56, 43.32], [-2.51, 0.65, 42.56], [-0.68, 6.37, 41.84], [-2.51, 0.65, 39.92], [-0.68, 6.35, 39.13], [-2.5, 0.65, 38.43], [-4.34, -1.25, 57.04], [-2.51, 4.45, 56.28], [-0.68, 2.55, 55.55], [-2.51, 4.47, 53.62], [-0.68, 2.56, 52.88], [-2.5, 4.46, 52.14], [-4.33, -1.24, 50.2], [-2.5, 4.46, 49.45], [-0.67, 2.56, 48.7], [-2.5, 4.46, 46.76], [-0.67, 2.56, 46.01], [-2.5, 4.46, 45.26], [-4.33, -1.24, 43.32], [-2.51, 4.46, 42.56], [-0.68, 2.56, 41.84], [-2.51, 4.46, 39.92], [-0.68, 2.55, 39.16], [-2.5, 4.45, 38.43], [-8.0, 2.55, 57.04], [-6.17, 0.65, 56.28], [-4.34, -1.25, 55.55], [-6.17, 0.66, 53.62], [-4.34, -1.25, 52.88], [-6.16, 0.66, 52.14], [-8.0, 2.56, 50.2], [-6.16, 0.66, 49.45], [-4.33, -1.24, 48.7], [-6.16, 0.66, 46.76], [-4.33, -1.24, 46.01], [-6.16, 0.66, 45.26], [-8.0, 2.56, 43.32], [-6.17, 0.65, 42.56], [-4.34, -1.24, 41.84], [-6.17, 0.65, 39.92], [-4.34, -1.26, 39.12], [-6.17, 0.65, 38.44], [-8.0, -1.25, 57.04], [-6.17, 4.45, 56.28], [-4.34, 2.55, 55.55], [-6.17, 4.47, 53.62], [-4.34, 2.56, 52.88], [-6.16, 4.46, 52.14], [-8.0, -1.24, 50.2], [-6.16, 4.46, 49.45], [-4.33, 2.56, 48.7], [-6.16, 4.46, 46.76], [-4.33, 2.56, 46.01], [-6.16, 4.46, 45.26], [-8.0, -1.24, 43.32], [-6.17, 4.46, 42.56], [-4.34, 2.56, 41.84], [-6.17, 4.46, 39.92], [-4.34, 2.55, 39.16], [-6.17, 4.45, 38.44], [-0.67, 6.36, 57.04], [-9.83, 0.65, 56.28], [-8.0, -1.25, 55.55], [-9.83, 0.66, 53.62], [-8.0, -1.25, 52.88], [-9.83, 0.66, 52.14], [-0.67, 6.37, 50.2], [-9.83, 0.66, 49.45], [-8.0, -1.24, 48.7], [-9.83, 0.66, 46.76], [-8.0, -1.24, 46.01], [-9.83, 0.66, 45.26], [-0.67, 6.37, 43.32], [-9.83, 0.66, 42.56], [-8.0, -1.24, 41.84], [-9.83, 0.66, 39.93], [-8.0, -1.25, 39.14], [-9.83, 0.65, 38.44], [-0.67, 2.55, 57.04], [-9.83, -3.16, 56.28], [-8.0, 2.55, 55.55], [-9.83, -3.14, 53.62], [-8.0, 2.56, 52.88], [-9.83, -3.14, 52.14], [-0.67, 2.56, 50.2], [-9.83, -3.14, 49.45], [-8.0, 2.56, 48.7], [-9.83, -3.14, 46.76], [-8.0, 2.56, 46.01], [-9.83, -3.14, 45.26], [-0.67, 2.56, 43.32], [-9.83, -3.15, 42.57], [-8.0, 2.56, 41.84], [-9.83, -3.15, 39.93], [-8.0, 2.55, 39.15], [-9.83, -3.15, 38.44]], "relaxed_positions_A": [[-8.78, 0.0, 6.96], [-6.58, 1.27, 8.67], [-8.78, 2.54, 10.73], [-8.79, 0.0, 12.77], [-6.59, 1.27, 14.49], [-8.79, 2.54, 17.5], [-6.59, 3.8, 19.22], [-6.59, 1.27, 21.26], [-8.79, 2.54, 23.29], [-6.59, 3.8, 25.01], [-6.59, 1.27, 28.03], [-8.79, 2.54, 29.74], [-8.79, -0.01, 31.78], [-6.6, 1.23, 33.84], [-8.79, 2.51, 35.53], [-4.39, 0.0, 6.96], [-2.19, 1.27, 8.67], [-4.39, 2.54, 10.73], [-4.39, 0.0, 12.77], [-2.2, 1.27, 14.49], [-4.39, 2.54, 17.5], [-2.2, 3.8, 19.22], [-2.2, 1.27, 21.26], [-4.39, 2.54, 23.29], [-2.2, 3.8, 25.01], [-2.2, 1.27, 28.03], [-4.39, 2.54, 29.74], [-4.39, -0.01, 31.78], [-2.19, 1.23, 33.84], [-4.39, 2.51, 35.51], [-6.58, 3.81, 6.96], [-4.39, 5.08, 8.67], [-6.59, -1.26, 10.73], [-6.59, 3.8, 12.77], [-4.39, 5.07, 14.49], [-6.59, -1.27, 17.5], [-4.39, 0.0, 19.22], [-4.39, 5.07, 21.26], [-6.59, -1.27, 23.29], [-4.39, 0.0, 25.01], [-4.39, 5.07, 28.03], [-6.59, -1.27, 29.74], [-6.59, 3.8, 31.79], [-4.39, 5.05, 33.82], [-6.58, -1.29, 35.55], [-10.98, -3.8, 6.96], [-8.78, -2.53, 8.67], [-10.98, -1.26, 10.73], [-10.98, -3.8, 12.77], [-8.79, -2.54, 14.49], [-10.98, -1.27, 17.5], [-8.79, 0.0, 19.22], [-8.79, -2.54, 21.26], [-10.98, -1.27, 23.29], [-8.79, 0.0, 25.01], [-8.79, -2.54, 28.03], [0.0, 2.54, 29.74], [-10.98, 3.8, 31.78], [-8.77, -2.56, 33.83], [0.01, 2.51, 35.53], [-2.19, 3.81, 6.96], [-10.98, 1.27, 8.67], [-2.19, 6.34, 10.73], [-2.2, 3.8, 12.77], [0.0, 5.07, 14.49], [-2.2, 6.34, 17.5], [0.0, 7.61, 19.22], [0.0, 5.07, 21.26], [-2.2, 6.34, 23.29], [0.0, 7.61, 25.01], [-10.98, 1.27, 28.03], [-2.2, 6.34, 29.74], [-2.2, 3.8, 31.79], [-0.02, 5.04, 33.83], [-2.2, 6.32, 35.55], [-4.34, 2.55, 57.02], [-2.51, 0.64, 56.26], [-0.68, 6.35, 55.53], [-2.51, 0.65, 53.6], [-0.68, 6.35, 52.85], [-2.51, 0.65, 52.12], [-4.34, 2.55, 50.17], [-2.51, 0.65, 49.43], [-0.68, 6.36, 48.68], [-2.51, 0.65, 46.74], [-0.68, 6.36, 45.99], [-2.51, 0.65, 45.24], [-4.34, 2.55, 43.3], [-2.51, 0.65, 42.55], [-0.67, 6.36, 41.82], [-2.51, 0.65, 39.87], [-0.67, 6.36, 39.13], [-2.51, 0.65, 38.38], [-4.34, -1.26, 57.02], [-2.51, 4.44, 56.26], [-0.68, 2.55, 55.53], [-2.51, 4.46, 53.6], [-0.68, 2.55, 52.85], [-2.51, 4.46, 52.12], [-4.34, -1.25, 50.17], [-2.51, 4.46, 49.43], [-0.68, 2.55, 48.68], [-2.51, 4.46, 46.74], [-0.68, 2.55, 45.99], [-2.51, 4.46, 45.24], [-4.34, -1.25, 43.3], [-2.51, 4.46, 42.55], [-0.68, 2.55, 41.82], [-2.51, 4.46, 39.87], [-0.68, 2.55, 39.16], [-2.51, 4.45, 38.38], [-8.0, 2.55, 57.02], [-6.17, 0.64, 56.26], [-4.34, -1.26, 55.53], [-6.17, 0.65, 53.6], [-4.34, -1.26, 52.85], [-6.17, 0.65, 52.12], [-8.0, 2.55, 50.17], [-6.17, 0.65, 49.43], [-4.34, -1.25, 48.68], [-6.17, 0.65, 46.74], [-4.34, -1.25, 45.99], [-6.17, 0.65, 45.24], [-8.0, 2.55, 43.3], [-6.17, 0.65, 42.55], [-4.34, -1.25, 41.81], [-6.17, 0.65, 39.87], [-4.34, -1.25, 39.12], [-6.17, 0.65, 38.38], [-8.0, -1.26, 57.02], [-6.17, 4.44, 56.26], [-4.34, 2.55, 55.53], [-6.17, 4.46, 53.6], [-4.34, 2.55, 52.85], [-6.17, 4.46, 52.12], [-8.0, -1.25, 50.17], [-6.17, 4.46, 49.43], [-4.34, 2.55, 48.68], [-6.17, 4.46, 46.74], [-4.34, 2.55, 45.99], [-6.17, 4.46, 45.24], [-8.0, -1.25, 43.3], [-6.17, 4.46, 42.55], [-4.34, 2.55, 41.82], [-6.17, 4.46, 39.87], [-4.34, 2.55, 39.17], [-6.17, 4.45, 38.38], [-0.68, 6.35, 57.02], [-9.83, 0.64, 56.26], [-8.0, -1.26, 55.53], [-9.83, 0.65, 53.6], [-8.0, -1.26, 52.85], [-9.83, 0.65, 52.12], [-0.68, 6.36, 50.17], [-9.83, 0.65, 49.43], [-8.0, -1.25, 48.68], [-9.83, 0.65, 46.74], [-8.0, -1.25, 45.99], [-9.83, 0.65, 45.24], [-0.68, 6.36, 43.3], [-9.83, 0.65, 42.55], [-8.0, -1.25, 41.82], [-9.83, 0.65, 39.87], [-8.0, -1.25, 39.14], [-9.83, 0.65, 38.38], [-0.68, 2.55, 57.02], [-9.83, -3.16, 56.26], [-8.0, 2.55, 55.53], [-9.83, -3.15, 53.6], [-8.0, 2.55, 52.85], [-9.83, -3.15, 52.12], [-0.68, 2.55, 50.17], [-9.83, -3.15, 49.43], [-8.0, 2.55, 48.68], [-9.83, -3.15, 46.74], [-8.0, 2.55, 45.99], [-9.83, -3.15, 45.24], [-0.68, 2.55, 43.3], [-9.83, -3.15, 42.55], [-8.0, 2.55, 41.82], [-9.83, -3.15, 39.87], [-7.99, 2.55, 39.16], [-9.83, -3.15, 38.38]], "largest_force_eV_per_A": 0.01}, "notes_on_the_results": {"warnings": ["Spin–orbit coupling may close or invert Bi₂Te₃'s gap, so its edges may be out by a few tenths of an eV.", "The comparison with measurements had no search of the whole zone, and took every spin–orbit shift from r²SCAN, so it doesn't test how the edges of Bi₂Te₃ are found here."]}, "run_times": ["structure search with the learned potential PET-MAD and D3 (183 atoms): 301 s on 16 vCPUs (AMD EPYC).", "r²SCAN+rVV10 potentials and edges of a bulk crystal in our DFT code, 2 runs (3 to 5 atoms): 4 to 7 s each on 16 vCPUs (AMD EPYC, Intel Xeon).", "HSE06 band edges of a bulk crystal in our DFT code, 2 runs (3 to 5 atoms): 8 to 10 s each on 16 vCPUs (AMD EPYC).", "r²SCAN+rVV10 relaxation of a slab in our DFT code, 3 runs (75 to 183 atoms): 87 to 1,770 s each on 16 vCPUs (Intel Xeon).", "r²SCAN+rVV10 single point of a slab in our DFT code, 3 runs (75 to 183 atoms): 94 to 365 s each on 16 vCPUs (Intel Xeon).", "HSE06 band edges of Bi₂Te₃, at listed points and over the zone, in our DFT code (5 atoms): 14 s on 16 vCPUs (AMD EPYC).", "HSE06 band edges of Bi₂Te₃ over the zone, without and with spin–orbit coupling, each started from r²SCAN, in our DFT code (5 atoms): 174 s on 16 vCPUs (Intel Xeon).", "HSE06 band edges of BaO₂, at listed points and over the zone, in our DFT code (3 atoms): 9 s on 16 vCPUs (AMD EPYC)."]}